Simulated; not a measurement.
{"property": "how strain changes a point defect's energies", "host": "wurtzite ZnO", "formula": "ZnO", "defect": "Zr on a site of Zn", "symbol": "Zr_Zn", "method": "Plane-wave PAW DFT, in a supercell of 140 sites with one k-point away from Γ, Gaussian smearing of 0.01 eV and no symmetry, at 0 K and without vibrations, dispersion or spin–orbit coupling. Each charge starts from its own lowest site, structure and spin, which a search of many sites, rebonded shapes and random moves had found in r²SCAN and HSE06, without strain. HSE06 relaxed the atoms to 0.005 eV/Å without strain, and to 0.01 at each strain of the series. DD-r²SCAN and r²SCAN each moved the atoms again, without strain. Each method has its own lattice and elastic constants, and its cutoff's middle is 510 eV in HSE06, 570 eV in DD-r²SCAN and 570 eV in r²SCAN. DD-r²SCAN is a dielectric-dependent global hybrid on r²SCAN, whose 23.1% of exact exchange is the inverse of r²SCAN's optical permittivity. Each relaxed cell was searched for lower electronic states. A strained one starts from the unstrained structure and magnetic order, so another form may come lower under strain. Dipoles come from the stress less the perfect supercell's, averaged over the defect's own symmetry. Charged formation energies have Kumagai and Oba's correction, with r²SCAN's static permittivity and its slope in the strain. Their dipoles take the band edge's own slope, in place of the program's estimated offset.", "known_error": "Against measurements, and as a share of their mean size, HSE06 missed the volumes of 12 dopants in Si, Ge, GaAs and diamond by 20% on average, the pressure shifts of 16 levels in Si, Ge, GaAs and InP by 19%, and the traceless dipoles of 6 defects in Si and diamond by 26%, with every clear sign right. Most of those levels' shifts are largely the band's own. No other host was checked, and so no oxide or nitride.", "definitions": "Strain and stress are positive in tension. The conventional cell's a lies along x and its b in the plane of x and y, and tensors are listed as xx, yy, zz, yz, xz and xy. The elastic dipole is minus the formation energy's slope in the strain, with the atoms' chemical potentials fixed. The relaxation volume is that energy's slope in the pressure, where 1 Å³ is 6.24 meV/GPa. It's the crystal's change of volume at a fixed number of sites. An atom's listed neighbours are only its nearest, and may leave out bonds that are over about a tenth longer. A charged defect's values depend on where its electrons go, and have the Fermi level tied to the valence band's top unless they name the conduction band. Where a strain splits either edge, dipoles and slopes take its mean, while the series takes the highest valence state and the lowest conduction one. Under biaxial strain the crystal is a film on the named plane with a free face, and under uniaxial stress a bar along the named direction with free sides, both by linear elasticity. The values hold only for the printed form and its copies under the host's symmetry. Any form on an unlike site or along an unlike bond (basal instead of along c, or the reverse) wasn't strained, though it can lie close in energy and have slopes of the other sign.", "notes": [], "host_crystal": {"space_group": "P6_3mc", "a_b_c_Å": {"HSE06": [3.249, 3.249, 5.221], "DD-r²SCAN": [3.226, 3.226, 5.176], "r²SCAN": [3.236, 3.236, 5.211]}, "volume_per_atom_Å3": {"HSE06": 11.94, "DD-r²SCAN": 11.66, "r²SCAN": 11.81}, "bulk_modulus_GPa": {"HSE06": 145, "DD-r²SCAN": 158, "r²SCAN": 150}, "elastic_constants_in_HSE06_GPa": {"C11": 213, "C12": 121, "C13": 105, "C33": 219, "C44": 43, "C66": 46}, "band_gap_eV": {"HSE06": 2.52, "DD-r²SCAN": 3.41, "r²SCAN": 1.26}, "gap_under_pressure_meV_per_GPa": {"HSE06": 16.1, "DD-r²SCAN": 15.4, "r²SCAN": 10.3}, "dipole_to_add_per_unit_charge_for_the_conduction_band_in_HSE06_eV": [1.6, 1.6, 3.6, 0.0, 0.0, 0.0]}, "states": [{"charge": 2, "net_spin_μB": 0, "structure_in_HSE06": {"point_group_within_0.1_Å": "3m", "in_words": "One Zr has 4 O at 1.97 to 1.98 Å, and lies on a site of Zn, which in the perfect crystal has 4 neighbours at a mean 1.98 Å.", "nearest_atoms_Å": ["Zr 0.00 0.00 0.00", "O 1.64 0.95 -0.53", "O 0.00 -1.90 -0.54", "O -1.64 0.95 -0.53", "O 0.00 0.00 1.98"]}, "Bader_charges_and_volumes_in_HSE06": "Zr +2.59 e and 11.7 Å³; the perfect host's O -1.31 e and 13.4 Å³; the perfect host's Zn +1.31 e and 10.4 Å³", "elastic_dipole_eV": {"HSE06": [13.3, 13.3, 7.8, 0.0, 0.0, 0.0], "DD-r²SCAN": [14.2, 14.2, 7.9, 0.0, 0.0, 0.0], "r²SCAN": [14.2, 14.2, 9.0, 0.0, 0.0, 0.0]}, "relaxation_volume_Å3": {"HSE06": 12.5, "DD-r²SCAN": 12.1, "r²SCAN": 13.2}, "relaxation_volume_with_the_Fermi_level_at_the_conduction_band_Å3": {"HSE06": 17.7, "DD-r²SCAN": 17.1, "r²SCAN": 16.5}, "slopes_of_the_formation_energy": {"meV_per_%_of_biaxial_strain": {"(0 0 1)": {"HSE06": -190, "DD-r²SCAN": -204, "r²SCAN": -192}}, "meV_per_%_of_strain_under_uniaxial_stress": {"[1 0 0]": {"HSE06": -54, "DD-r²SCAN": -56, "r²SCAN": -50}}}}], "agreement_of_the_methods": "Each of the defect's volumes and slopes has 3 methods. Of the 4 that aren't close to zero, they agree on every sign, and their range is a median 8% of the largest size.", "series_in_HSE06": {"hydrostatic_pressure": {"volume_change_%": [-1.5, 0.0, 1.5], "pressure_GPa": [2.25, 0.0, -2.1], "band_gap_eV": [2.559, 2.524, 2.489], "charge_+2": {"change_in_formation_energy_meV": [168, 0, -166], "the_same_at_the_conduction_band_meV": [237, 0, -236], "mean_distance_from_Zr_to_its_4_nearest_O_Å": [1.971, 1.975, 1.978]}}, "biaxial_strain_on_(0 0 1)": {"strain_%": [-2.0, -1.0, 0.0, 1.0, 2.0], "stress_GPa": [-4.88, -2.39, 0.0, 2.27, 4.43], "volume_change_per_unit_strain": 1.04, "band_gap_eV": [2.508, 2.519, 2.524, 2.523, 2.516], "rise_of_the_valence_top_beyond_its_mean_slope_meV": [2, 1, 0, 1, 3], "charge_+2": {"change_in_formation_energy_meV": [359, 186, 0, -203, -426], "the_same_at_the_conduction_band_meV": [327, 176, 0, -205, -442], "mean_distance_from_Zr_to_its_4_nearest_O_Å": [1.966, 1.97, 1.975, 1.981, 1.992]}}, "uniaxial_stress_along_[1 0 0]": {"strain_%": [-1.0, 0.0, 1.0], "stress_GPa": [-1.33, 0.0, 1.3], "volume_change_per_unit_strain": 0.29, "band_gap_eV": [2.506, 2.524, 2.507], "rise_of_the_valence_top_beyond_its_mean_slope_meV": [17, 0, 16], "charge_+2": {"change_in_formation_energy_meV": [87, 0, -24], "the_same_at_the_conduction_band_meV": [51, 0, -58], "mean_distance_from_Zr_to_its_4_nearest_O_Å": [1.973, 1.975, 1.976]}}}, "run_times": ["HSE06 relaxation and search for lower states of the perfect supercell, in the DFT code (140 atoms): 24 s on one H200.", "HSE06 relaxation and search for lower states, in the DFT code (140 atoms): 38 s on one H100.", "HSE06 relaxations and searches for lower states under strain of the perfect supercell, in the DFT code (140 atoms): 40 s on one H100.", "HSE06 relaxations and searches for lower states under strain of the perfect supercell, in the DFT code, 2 runs (140 atoms): 40 to 72 s each on one H200.", "HSE06 relaxations and searches for lower states under strain, in the DFT code (140 atoms): 156 s on one H100.", "DD-r²SCAN relaxation and search for lower states of the perfect supercell, in the DFT code (140 atoms): 31 s on one H200.", "DD-r²SCAN relaxation and search for lower states, in the DFT code (140 atoms): 45 s on one H100.", "r²SCAN relaxation and search for lower states of the perfect supercell, in the DFT code (140 atoms): 112 s on 8 vCPUs (AMD EPYC).", "r²SCAN relaxation and search for lower states, in the DFT code (140 atoms): 352 s on 8 vCPUs (Intel Xeon)."]}